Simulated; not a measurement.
{"series": "Paramagnetic pairs with B on a site of Ge in SiGe, ordered as zinc blende (the real alloy is random), at the charge -1", "what_changes": "its partner (a small v is a vacancy)", "about": "These values are gathered from the members' own records, and the series may have further members that aren't given here. A pair of members is compared in the methods that have both. The methods disagree on it if two put it in opposite orders, each by more than any stated margin, and it's otherwise too close to tell if one is within that margin. Signs are counted likewise. A percentage is null where the mean size is within the margin. Agreement between methods doesn't show that they're right.", "quantities": [{"quantity": "the principal hyperfine coupling of ⁷³Ge, for the shell and along the axis where it's largest in HSE06, in MHz", "methods_and_checks": ["These are calculated by DFT in VASP, in HSE06, a dielectric-dependent PBE0, r²SCAN and PBEsol, all at HSE06's static structure, with no spin–orbit coupling. Even in the hybrids, a small isotropic part can be off by tens of per cent or more for that reason, as each record's tests on radicals show. Each cell has one k-point. For the same spin density a coupling goes as 1/S. Against measured couplings, HSE06's median error in size was 7% for nuclei other than transition-metal guests' own, which passed our check, and 39% for those, which missed it: d³ and d⁵ ions were too small, and the d⁷ and d⁸ ions of Co, Ni and Cu too large."], "members": [{"member": "F_i, S = 1/2", "note": "never the lowest charge; its spin is spread widely", "HSE06": -97.5, "DD-PBE0": -85.6, "r²SCAN": -94.1, "PBEsol": -75.5}, {"member": "H_i, S = 1/2", "note": "never the lowest charge; its spin is spread widely", "HSE06": -22.7, "r²SCAN": -21.3}, {"member": "v_Si, S = 1", "note": "another state is close", "HSE06": -127.0, "DD-PBE0": -111.0, "r²SCAN": -118.0, "PBEsol": -97.1}]}, {"quantity": "the principal hyperfine coupling of ²⁹Si, for the shell and along the axis where it's largest in HSE06, in MHz", "methods_and_checks": ["These are calculated by DFT in VASP, in HSE06, a dielectric-dependent PBE0, r²SCAN and PBEsol, all at HSE06's static structure, with no spin–orbit coupling. Even in the hybrids, a small isotropic part can be off by tens of per cent or more for that reason, as each record's tests on radicals show. Each cell has one k-point. For the same spin density a coupling goes as 1/S. Against measured couplings, HSE06's median error in size was 7% for nuclei other than transition-metal guests' own, which passed our check, and 39% for those, which missed it: d³ and d⁵ ions were too small, and the d⁷ and d⁸ ions of Co, Ni and Cu too large."], "members": [{"member": "F_i, S = 1/2", "note": "never the lowest charge; its spin is spread widely. In PBEsol this coupling differs between the one k-point and a mesh by 18% of the larger.", "HSE06": -82.6, "DD-PBE0": -79.3, "r²SCAN": -85.1, "PBEsol": -69.7}, {"member": "H_i, S = 1/2", "note": "never the lowest charge; its spin is spread widely. In PBEsol this coupling differs between the one k-point and a mesh by 12% of the larger.", "HSE06": -229.0, "DD-PBE0": -183.0, "r²SCAN": -233.0, "PBEsol": -142.0}, {"member": "v_Si, S = 1", "note": "another state is close. In PBEsol this coupling differs between the one k-point and a mesh by 20% of the larger.", "HSE06": -21.5, "DD-PBE0": -20.2, "r²SCAN": -23.4, "PBEsol": -18.7}], "agreement": {"margin": 1.0, "all methods": {"on_each_member's_sign": {"agree": 3, "disagree": 0}, "on_each_pair's_order": {"agree": 3, "disagree": 0}}, "DD-PBE0 against HSE06": {"on_each_member's_sign": {"agree": 3, "disagree": 0}, "on_each_pair's_order": {"agree": 3, "disagree": 0}, "mean_difference": 16.9, "mean_absolute_difference_as_percent_of_the_mean_size": 15.2, "mean_absolute_difference_in_changes_between_members_as_percent_of_their_mean_size": 21.5}, "r²SCAN against HSE06": {"on_each_member's_sign": {"agree": 3, "disagree": 0}, "on_each_pair's_order": {"agree": 3, "disagree": 0}, "mean_difference": -2.8, "mean_absolute_difference_as_percent_of_the_mean_size": 2.5, "mean_absolute_difference_in_changes_between_members_as_percent_of_their_mean_size": 1.0}, "PBEsol against HSE06": {"on_each_member's_sign": {"agree": 3, "disagree": 0}, "on_each_pair's_order": {"agree": 3, "disagree": 0}, "mean_difference": 34.2, "mean_absolute_difference_as_percent_of_the_mean_size": 30.8, "mean_absolute_difference_in_changes_between_members_as_percent_of_their_mean_size": 40.6}}}]}